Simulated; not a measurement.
{"material": "R-3m NaInS₂(10-14) on Pmc2₁ AlInN₂(010) [wurtzite (10-10)]", "family": "junctions of semiconductors and insulators", "design": {"substrate": "AlInN2", "film": "NaInS2", "fit": 1}, "method": "One abrupt interface between two stoichiometric slabs in vacuum, at 0 K, with the film strained to the substrate. Indices are on the axes of each space group's standard setting. Each crystal was relaxed beforehand in r²SCAN+rVV10 in VASP. The learned potential PET-MAD ranked its faces and endings, and with D3 chose the arrangement, and but for magnetic metals and some other magnets set the film's thinning and inner displacements and each slab's far face, which DFT holds as they are. r²SCAN+rVV10 in our DFT code (PAW, 480 eV, dipole correction) relaxed up to 6 Å on each side of the interface, and the same atoms of each slab alone, for up to three pairs of endings. The values are those of the pair with the highest work of separation less the cost of its two cuts, which is the potential's less what the bare slabs gain in DFT. Band edges are those of the unstrained bulk crystals in HSE06, plus any spin–orbit shift from r²SCAN in VASP, lined up by the atoms' potentials in each slab's middle, and followed to the interface along any field there.", "check_against_measurements": {"summary": "The valence offsets were compared with published measurements on 103 pairs, whatever face was measured, and the conduction offsets on 40, many of them derived from measured gaps. They were 0.91 and 0.93 eV off (root mean square). Half of the valence offsets were within 0.38 eV, but 19 missed by over 1 eV, and the worst by 3.9 eV. Sorted afterwards, those with a face that is said to be made neutral by a partly filled plane, or with a warning of a field, did no better than predicting no change, and those with a gap of over 6 eV were about 1.2 eV off. The work and the dipole are unchecked. About a fifth of the library was added after this comparison: most of its magnets, ordered alloys and semimetals, every crystal of over 24 atoms, and those with Pr, Nd or a noble gas.", "properties": {"valence offset": {"bar": "missed, with a mean error in a change of 0.92 eV, against a bar of 0.35 and 1.76 for predicting no change", "least_change_taken_as_resolved": "0.95 eV"}, "conduction offset": {"bar": "missed, with a mean error in a change of 0.70 eV, against a bar of 0.35 and 1.42 for predicting no change", "least_change_taken_as_resolved": "0.95 eV"}}}, "known_limit": "Our DFT code often warns that a k-mesh, which is shifted off Γ, lacks the crystal's symmetry. For 107 bulk crystals with that warning, the HSE06 gaps were within 0.1 eV of VASP's. Its effect on the slabs is untested.", "warnings": ["Under this face, AlInN₂'s ordered cell has planes with unlike shares of In and Al, where a random alloy's are alike. So its bare levels and the values belong to this ordering and ending, and needn't be the alloy's.", "AlInN₂ is a small ordered cell, which stands for a crystal whose mixed atoms are usually disordered. Its gap and band edges may differ from a random one's by a few tenths of an eV.", "Nothing tests how far the two crystals would react in time, or whether this interface could be grown. Other faces, endings or oxygen contents can give very different values."], "substrate": {"formula": "AlInN2", "space_group": "Pmc2_1", "lattice_lengths_A": [3.288, 5.762, 5.368], "face": "(010)", "cells_in_the_ending": 1, "outer_planes_before_relaxing": "InN, AlN at 1.0 Å, AlN at 2.7 Å", "on_the_relaxed_bare_face": "each element's outermost atom lies at a depth of 0.0 Å for N, 0.1 Å for In and 0.8 Å for Al", "hse06_gap_eV": 2.51, "r2scan_rvv10_gap_without_spin_orbit_coupling_eV": 1.75, "spin_orbit_coupling_included": true, "bare_ionisation_energy_eV": 6.04, "bare_electron_affinity_eV": 3.53}, "film": {"formula": "NaInS2", "space_group": "R-3m", "lattice_lengths_A": [3.808, 3.808, 19.697], "face": "(10-14)", "cells_in_the_ending": 1, "outer_planes_before_relaxing": "NaInS₂, NaInS₂ at 2.8 Å", "on_the_relaxed_bare_face": "each element's outermost atom lies at a depth of 0.0 Å for S, 0.2 Å for Na and 0.4 Å for In", "note": "The lattice lengths are the unstrained crystal's, and the bare levels the strained film's.", "hse06_gap_eV": 2.8, "r2scan_rvv10_gap_without_spin_orbit_coupling_eV": 2.29, "spin_orbit_coupling_included": true, "bare_ionisation_energy_eV": 6.11, "bare_electron_affinity_eV": 3.31}, "fit": "3 cells of NaInS₂(10-14) on 5 of AlInN₂(010), with [3-2-1-1] along [201], in 88.3 Å² and 244 atoms; the film is strained by +2.4% and −4.5% in the plane and +1.1% along its normal", "values": {"valence_offset_eV": -0.37, "conduction_offset_eV": -0.08, "work_of_separation_J_per_m2": 0.99, "shortest_distance_across_A": 2.22, "interface_dipole_eV": -0.3, "alignment": "between types I and II, as the two conduction edges are nearly level"}, "standard_errors": {}, "definitions": {"valence_offset_eV": "The film's valence edge less the substrate's.", "conduction_offset_eV": "The film's conduction edge less the substrate's.", "work_of_separation_J_per_m2": "The energy to part the interface into two relaxed slabs, with the film still strained.", "shortest_distance_across_A": "The shortest distance between an atom of the substrate and one of the film.", "interface_dipole_eV": "How far joining raises the film's levels against the substrate's, from where a common vacuum level puts them."}, "search": ["the learned potential PET-MAD, with D3's dispersion, relaxed 32 placings, and has a work of separation of 0.97 J/m² for this one", "AlInN₂ ends, before relaxing and in one cell of its face, in InN, AlN at 1.0 Å, AlN at 2.7 Å", "NaInS₂ ends, before relaxing and in one cell of its face, in NaInS₂, NaInS₂ at 2.8 Å", "AlInN₂'s indices are on its ordered cell's axes, and its (010) is the (10-10) face of its parent wurtzite"], "other_endings": [], "bonding": "shortest distance across 2.22 Å (In–N, the film's atom first); contacts within 1.17 times their covalent radii and 0.7 Å of both atoms' shortest: In–N 2.3 per nm² at 2.22–2.23 Å, S–In 4.5 per nm² at 2.62–2.77 Å, Na–N 4.5 per nm² at 2.63–2.73 Å, Na–Al 2.3 per nm² at 2.92–3.05 Å, Na–In 2.3 per nm² at 3.18–3.26 Å", "structure": {"cell_A": [[-6.576, 5.368, 0.0], [-3.288, -10.736, 0.0], [0.0, 0.0, 53.76]], "symbols": "In N Al N N Al N In In N Al N N Al N In In N Al N N Al N In In N Al N N Al N In In N Al N N Al N In In N Al N N Al N In In N Al N N Al N In In N Al N N Al N In In N Al N N Al N In In N Al N N Al N In In N Al N N Al N In In N Al N N Al N In In N Al N N Al N In In N Al N N Al N In In N Al N N Al N In In N Al N N Al N In In N Al N N Al N In In N Al N N Al N In In N Al N N Al N In In N Al N N Al N In S Na In S S Na In S S Na In S S Na In S S Na In S S Na In S S Na In S S Na In S S Na In S S Na In S S Na In S S Na In S S Na In S S Na In S S Na In S S Na In S S Na In S S Na In S S Na In S S Na In S S Na In S", "substrate_atoms": 160, "positions_from_the_learned_potential_A": [[-6.58, -0.2, 6.8], [-6.58, -2.23, 6.64], [-4.93, -2.71, 7.43], [-4.93, -4.59, 7.67], [-4.93, -1.89, 9.19], [-4.93, -0.02, 9.41], [-6.58, -4.86, 10.22], [-6.58, -2.67, 10.29], [-6.58, -0.0, 12.32], [-6.58, -2.19, 12.4], [-4.93, -2.7, 13.26], [-4.93, -4.57, 13.41], [-4.93, -1.89, 14.96], [-4.93, -0.01, 15.11], [-6.58, -4.87, 15.97], [-6.58, -2.69, 16.05], [-6.58, -0.0, 18.08], [-6.58, -2.19, 18.16], [-4.93, -2.7, 19.02], [-4.93, -4.57, 19.18], [-4.93, -1.89, 20.72], [-4.93, -0.01, 20.87], [-6.58, -4.87, 21.73], [-6.58, -2.69, 21.81], [-6.57, -0.01, 23.81], [-6.59, -2.2, 23.91], [-4.93, -2.72, 24.73], [-4.95, -4.59, 24.96], [-4.88, -1.87, 26.39], [-4.92, 0.02, 26.59], [-6.56, -4.74, 27.6], [-6.51, -2.56, 27.5], [-6.58, 5.17, 6.8], [-6.58, 3.13, 6.64], [-4.93, 2.66, 7.43], [-4.93, 0.78, 7.67], [-4.93, 3.48, 9.19], [-8.22, -5.39, 9.41], [-6.58, 0.51, 10.22], [-6.58, 2.69, 10.29], [-6.58, 5.36, 12.32], [-6.58, 3.18, 12.4], [-4.93, 2.67, 13.26], [-4.93, 0.8, 13.41], [-4.93, 3.48, 14.96], [-8.22, -5.38, 15.11], [-6.58, 0.5, 15.97], [-6.58, 2.68, 16.05], [-6.58, 5.36, 18.08], [-6.58, 3.18, 18.16], [-4.93, 2.67, 19.02], [-4.93, 0.8, 19.18], [-4.93, 3.48, 20.72], [-8.22, -5.38, 20.87], [-6.58, 0.5, 21.73], [-6.58, 2.68, 21.81], [-9.86, -5.35, 23.85], [-6.56, 3.21, 23.89], [-4.91, 2.68, 24.74], [-4.94, 0.81, 24.86], [-4.93, 3.49, 26.46], [-8.21, -5.37, 26.71], [-6.57, 0.44, 27.43], [-6.62, 2.55, 27.34], [-3.29, -0.2, 6.8], [-3.29, -2.23, 6.64], [-1.64, -2.71, 7.43], [-1.65, -4.59, 7.67], [-1.65, -1.89, 9.19], [-1.64, -0.02, 9.41], [-3.29, -4.86, 10.22], [-3.29, -2.67, 10.29], [-3.29, -0.0, 12.32], [-3.29, -2.19, 12.4], [-1.64, -2.7, 13.26], [-1.64, -4.57, 13.41], [-1.64, -1.89, 14.96], [-1.64, -0.01, 15.11], [-3.29, -4.87, 15.97], [-3.29, -2.69, 16.05], [-3.29, -0.0, 18.08], [-3.29, -2.19, 18.16], [-1.64, -2.7, 19.02], [-1.64, -4.57, 19.18], [-1.64, -1.89, 20.72], [-1.64, -0.01, 20.87], [-3.29, -4.87, 21.73], [-3.29, -2.69, 21.81], [-3.27, 0.01, 23.84], [-3.3, -2.18, 23.88], [-1.64, -2.69, 24.69], [-1.64, -4.57, 24.86], [-1.66, -1.87, 26.38], [-1.72, -0.0, 26.65], [-3.23, -4.9, 27.44], [-3.26, -2.83, 27.33], [-6.58, -5.57, 6.8], [-6.58, -7.6, 6.64], [-4.93, -8.08, 7.43], [-1.65, 0.78, 7.67], [-4.93, -7.26, 9.19], [-4.93, -5.39, 9.41], [-3.29, 0.51, 10.22], [-6.58, -8.04, 10.29], [-6.58, -5.37, 12.32], [-6.58, -7.55, 12.4], [-4.93, -8.06, 13.26], [-1.64, 0.8, 13.41], [-4.93, -7.26, 14.96], [-4.93, -5.38, 15.11], [-3.29, 0.5, 15.97], [-3.29, 2.68, 16.05], [-6.58, -5.37, 18.08], [-6.58, -7.55, 18.16], [-4.93, -8.06, 19.02], [-1.64, 0.8, 19.18], [-4.93, -7.26, 20.72], [-4.93, -5.38, 20.87], [-3.29, 0.5, 21.73], [-3.29, 2.68, 21.81], [-6.59, -5.36, 23.85], [-6.55, -7.53, 23.93], [-4.93, -8.06, 24.82], [-1.63, 0.81, 24.93], [-4.92, -7.27, 26.61], [-4.9, -5.36, 26.73], [-3.34, 0.54, 27.42], [-3.35, 2.63, 27.58], [-3.29, -5.57, 6.8], [-3.29, -7.6, 6.64], [-8.22, -2.71, 7.43], [-8.22, -4.59, 7.67], [-8.22, -1.89, 9.19], [-8.22, -0.02, 9.41], [-3.29, -10.23, 10.22], [-3.29, -8.04, 10.29], [-3.29, -5.37, 12.32], [-3.29, -7.55, 12.4], [-8.22, -2.7, 13.26], [-8.22, -4.57, 13.41], [-8.22, -1.89, 14.96], [-8.22, -0.01, 15.11], [-3.29, -10.24, 15.97], [-3.29, -8.06, 16.05], [-3.29, -5.37, 18.08], [-3.29, -7.55, 18.16], [-8.22, -2.7, 19.02], [-8.22, -4.57, 19.18], [-8.22, -1.89, 20.72], [-8.22, -0.01, 20.87], [-3.29, -10.24, 21.73], [-3.29, -8.06, 21.81], [-3.31, -5.37, 23.84], [-3.29, -7.55, 23.94], [-8.22, -2.71, 24.78], [-8.22, -4.58, 24.98], [-8.24, -1.9, 26.5], [-8.2, -0.0, 26.58], [-3.34, -10.35, 27.55], [-3.24, -8.16, 27.61], [-2.89, 1.16, 47.12], [-3.65, -1.71, 46.95], [-1.98, -5.4, 46.67], [-1.11, -2.81, 46.81], [-2.0, -5.26, 44.12], [-2.79, 0.85, 44.18], [-1.16, -2.69, 44.15], [-3.59, -1.97, 44.05], [-1.16, -2.69, 41.46], [-1.94, -5.52, 41.36], [-3.59, -1.94, 41.36], [-2.72, 0.6, 41.26], [-3.57, -1.93, 38.69], [-1.06, -2.96, 38.59], [-2.71, 0.62, 38.59], [-1.84, -5.79, 38.49], [-2.69, 0.63, 35.92], [-3.47, -2.19, 35.82], [-1.83, -5.77, 35.82], [-7.54, 2.14, 35.72], [-1.79, -5.66, 33.13], [-2.52, 0.38, 33.2], [-7.48, 2.18, 33.17], [-3.38, -2.45, 33.0], [-1.08, -2.73, 29.78], [-5.05, 0.77, 29.57], [-0.17, -0.19, 29.69], [-2.48, 0.43, 30.53], [-6.18, -0.63, 47.12], [-6.94, -3.5, 46.95], [-5.27, -7.19, 46.67], [-4.4, -4.6, 46.81], [-5.29, -7.05, 44.12], [-6.08, -0.94, 44.18], [-4.45, -4.48, 44.15], [-6.88, -3.76, 44.05], [-4.45, -4.48, 41.46], [-5.23, -7.31, 41.36], [-6.88, -3.73, 41.36], [-6.01, -1.19, 41.26], [-6.86, -3.72, 38.69], [-4.35, -4.75, 38.59], [-6.0, -1.17, 38.59], [-5.13, -7.58, 38.49], [-5.98, -1.16, 35.92], [-6.76, -3.98, 35.82], [-5.12, -7.56, 35.82], [-4.25, -5.02, 35.72], [-5.12, -7.58, 33.23], [-5.99, -1.54, 32.92], [-4.29, -5.05, 33.01], [-6.76, -4.39, 32.73], [-4.15, -5.13, 30.49], [-1.69, -5.48, 29.49], [-3.31, -1.92, 30.58], [-5.71, -1.94, 29.92], [-2.89, -7.78, 47.12], [-0.36, 0.08, 46.95], [-5.27, 1.75, 46.67], [-7.69, -6.39, 46.81], [-5.29, 1.9, 44.12], [-2.79, -8.1, 44.18], [-7.73, -6.27, 44.15], [-0.3, -0.18, 44.05], [-7.74, -6.27, 41.46], [-5.23, 1.64, 41.36], [-0.3, -0.15, 41.36], [-2.72, -8.34, 41.26], [-0.28, -0.14, 38.69], [-7.64, -6.54, 38.59], [-2.71, -8.33, 38.59], [-5.13, 1.37, 38.49], [-2.69, -8.32, 35.92], [-0.18, -0.41, 35.82], [-5.12, 1.38, 35.82], [-7.54, -6.81, 35.72], [-5.1, 1.36, 33.08], [-9.14, -3.19, 32.95], [-7.56, -6.85, 33.11], [-6.63, 4.58, 32.73], [-7.62, -7.02, 29.91], [-4.95, -7.72, 30.61], [-6.51, -4.69, 29.84], [-8.89, -3.2, 30.03]], "relaxed_positions_A": [[-6.58, -0.2, 6.8], [-6.58, -2.23, 6.64], [-4.93, -2.71, 7.43], [-4.93, -4.59, 7.67], [-4.93, -1.89, 9.19], [-4.93, -0.02, 9.41], [-6.58, -4.86, 10.22], [-6.58, -2.67, 10.29], [-6.58, -0.0, 12.32], [-6.58, -2.19, 12.4], [-4.93, -2.7, 13.26], [-4.93, -4.57, 13.41], [-4.93, -1.89, 14.96], [-4.93, -0.01, 15.11], [-6.58, -4.87, 15.97], [-6.58, -2.69, 16.05], [-6.58, -0.0, 18.08], [-6.58, -2.19, 18.16], [-4.93, -2.7, 19.02], [-4.93, -4.57, 19.18], [-4.93, -1.89, 20.72], [-4.93, -0.01, 20.87], [-6.58, -4.87, 21.73], [-6.58, -2.69, 21.81], [-6.57, -0.01, 23.82], [-6.59, -2.2, 23.92], [-4.94, -2.72, 24.73], [-4.95, -4.59, 24.98], [-4.88, -1.87, 26.39], [-4.92, 0.01, 26.59], [-6.56, -4.75, 27.62], [-6.51, -2.58, 27.49], [-6.58, 5.17, 6.8], [-6.58, 3.13, 6.64], [-4.93, 2.66, 7.43], [-4.93, 0.78, 7.67], [-4.93, 3.48, 9.19], [-8.22, -5.39, 9.41], [-6.58, 0.51, 10.22], [-6.58, 2.69, 10.29], [-6.58, 5.36, 12.32], [-6.58, 3.18, 12.4], [-4.93, 2.67, 13.26], [-4.93, 0.8, 13.41], [-4.93, 3.48, 14.96], [-8.22, -5.38, 15.11], [-6.58, 0.5, 15.97], [-6.58, 2.68, 16.05], [-6.58, 5.36, 18.08], [-6.58, 3.18, 18.16], [-4.93, 2.67, 19.02], [-4.93, 0.8, 19.18], [-4.93, 3.48, 20.72], [-8.22, -5.38, 20.87], [-6.58, 0.5, 21.73], [-6.58, 2.68, 21.81], [-9.86, -5.35, 23.86], [-6.56, 3.21, 23.9], [-4.92, 2.68, 24.76], [-4.94, 0.81, 24.87], [-4.94, 3.49, 26.47], [-8.22, -5.38, 26.73], [-6.57, 0.44, 27.44], [-6.63, 2.55, 27.37], [-3.29, -0.2, 6.8], [-3.29, -2.23, 6.64], [-1.64, -2.71, 7.43], [-1.65, -4.59, 7.67], [-1.65, -1.89, 9.19], [-1.64, -0.02, 9.41], [-3.29, -4.86, 10.22], [-3.29, -2.67, 10.29], [-3.29, -0.0, 12.32], [-3.29, -2.19, 12.4], [-1.64, -2.7, 13.26], [-1.64, -4.57, 13.41], [-1.64, -1.89, 14.96], [-1.64, -0.01, 15.11], [-3.29, -4.87, 15.97], [-3.29, -2.69, 16.05], [-3.29, -0.0, 18.08], [-3.29, -2.19, 18.16], [-1.64, -2.7, 19.02], [-1.64, -4.57, 19.18], [-1.64, -1.89, 20.72], [-1.64, -0.01, 20.87], [-3.29, -4.87, 21.73], [-3.29, -2.69, 21.81], [-3.27, 0.01, 23.85], [-3.3, -2.18, 23.89], [-1.64, -2.69, 24.7], [-1.64, -4.57, 24.87], [-1.67, -1.88, 26.39], [-1.72, -0.01, 26.67], [-3.23, -4.9, 27.45], [-3.27, -2.83, 27.34], [-6.58, -5.57, 6.8], [-6.58, -7.6, 6.64], [-4.93, -8.08, 7.43], [-1.65, 0.78, 7.67], [-4.93, -7.26, 9.19], [-4.93, -5.39, 9.41], [-3.29, 0.51, 10.22], [-6.58, -8.04, 10.29], [-6.58, -5.37, 12.32], [-6.58, -7.55, 12.4], [-4.93, -8.06, 13.26], [-1.64, 0.8, 13.41], [-4.93, -7.26, 14.96], [-4.93, -5.38, 15.11], [-3.29, 0.5, 15.97], [-3.29, 2.68, 16.05], [-6.58, -5.37, 18.08], [-6.58, -7.55, 18.16], [-4.93, -8.06, 19.02], [-1.64, 0.8, 19.18], [-4.93, -7.26, 20.72], [-4.93, -5.38, 20.87], [-3.29, 0.5, 21.73], [-3.29, 2.68, 21.81], [-6.59, -5.36, 23.86], [-6.55, -7.53, 23.94], [-4.93, -8.06, 24.83], [-1.63, 0.81, 24.95], [-4.92, -7.28, 26.62], [-4.9, -5.37, 26.75], [-3.35, 0.52, 27.44], [-3.35, 2.62, 27.59], [-3.29, -5.57, 6.8], [-3.29, -7.6, 6.64], [-8.22, -2.71, 7.43], [-8.22, -4.59, 7.67], [-8.22, -1.89, 9.19], [-8.22, -0.02, 9.41], [-3.29, -10.23, 10.22], [-3.29, -8.04, 10.29], [-3.29, -5.37, 12.32], [-3.29, -7.55, 12.4], [-8.22, -2.7, 13.26], [-8.22, -4.57, 13.41], [-8.22, -1.89, 14.96], [-8.22, -0.01, 15.11], [-3.29, -10.24, 15.97], [-3.29, -8.06, 16.05], [-3.29, -5.37, 18.08], [-3.29, -7.55, 18.16], [-8.22, -2.7, 19.02], [-8.22, -4.57, 19.18], [-8.22, -1.89, 20.72], [-8.22, -0.01, 20.87], [-3.29, -10.24, 21.73], [-3.29, -8.06, 21.81], [-3.31, -5.38, 23.85], [-3.3, -7.55, 23.94], [-8.23, -2.71, 24.79], [-8.22, -4.58, 25.0], [-8.24, -1.9, 26.5], [-8.2, -0.0, 26.59], [-3.34, -10.35, 27.56], [-3.24, -8.17, 27.61], [-2.88, 1.19, 47.14], [-3.64, -1.68, 46.97], [-1.97, -5.37, 46.69], [-1.1, -2.78, 46.84], [-2.0, -5.23, 44.14], [-2.78, 0.88, 44.21], [-1.15, -2.66, 44.17], [-3.58, -1.94, 44.08], [-1.15, -2.66, 41.48], [-1.93, -5.49, 41.39], [-3.58, -1.91, 41.38], [-2.72, 0.63, 41.29], [-3.56, -1.9, 38.71], [-1.05, -2.93, 38.62], [-2.7, 0.65, 38.61], [-1.84, -5.76, 38.52], [-2.68, 0.66, 35.94], [-3.46, -2.16, 35.85], [-1.82, -5.74, 35.84], [-7.53, 2.17, 35.75], [-1.78, -5.65, 33.17], [-2.52, 0.39, 33.23], [-7.47, 2.2, 33.18], [-3.38, -2.44, 33.03], [-1.06, -2.74, 29.84], [-5.01, 0.74, 29.55], [-0.17, -0.18, 29.7], [-2.47, 0.41, 30.57], [-6.17, -0.59, 47.14], [-6.93, -3.47, 46.97], [-5.26, -7.16, 46.69], [-4.39, -4.57, 46.84], [-5.28, -7.02, 44.14], [-6.07, -0.91, 44.21], [-4.44, -4.45, 44.17], [-6.87, -3.73, 44.08], [-4.44, -4.45, 41.48], [-5.22, -7.28, 41.39], [-6.87, -3.7, 41.38], [-6.0, -1.15, 41.29], [-6.85, -3.69, 38.71], [-4.34, -4.72, 38.62], [-5.99, -1.14, 38.61], [-5.12, -7.54, 38.52], [-5.97, -1.13, 35.94], [-6.75, -3.95, 35.85], [-5.11, -7.53, 35.84], [-4.24, -4.99, 35.75], [-5.1, -7.57, 33.26], [-5.99, -1.53, 32.92], [-4.29, -5.03, 33.03], [-6.75, -4.38, 32.77], [-4.13, -5.11, 30.52], [-1.68, -5.5, 29.5], [-3.31, -1.96, 30.59], [-5.71, -1.96, 29.92], [-2.88, -7.75, 47.14], [-0.36, 0.11, 46.97], [-5.26, 1.79, 46.69], [-7.68, -6.36, 46.84], [-5.28, 1.93, 44.14], [-2.78, -8.07, 44.21], [-7.73, -6.24, 44.17], [-0.29, -0.15, 44.08], [-7.73, -6.24, 41.48], [-5.22, 1.67, 41.39], [-0.29, -0.12, 41.38], [-2.72, -8.31, 41.29], [-0.27, -0.11, 38.71], [-7.63, -6.51, 38.62], [-2.7, -8.3, 38.61], [-5.12, 1.4, 38.52], [-2.68, -8.29, 35.94], [-0.17, -0.37, 35.85], [-5.11, 1.42, 35.84], [-7.53, -6.78, 35.75], [-5.09, 1.37, 33.12], [-9.14, -3.17, 32.95], [-7.55, -6.84, 33.11], [-6.62, 4.6, 32.8], [-7.61, -7.03, 29.95], [-4.95, -7.73, 30.61], [-6.5, -4.7, 29.85], [-8.91, -3.19, 30.04]], "largest_force_eV_per_A": 0.04}, "run_times": ["structure search with the learned potential PET-MAD and D3 (244 atoms): 420 s on 16 vCPUs (AMD EPYC).", "r²SCAN+rVV10 potentials and edges of a bulk crystal in our DFT code, 2 runs (4 to 8 atoms): 4 to 5 s each on 16 vCPUs (AMD EPYC).", "HSE06 band edges of a bulk crystal in our DFT code, 2 runs (4 to 8 atoms): 7 to 9 s each on 16 vCPUs (AMD EPYC).", "r²SCAN+rVV10 relaxation of a slab in our DFT code, 3 runs (84 to 244 atoms): 49 to 511 s each on 16 vCPUs (Intel Xeon).", "r²SCAN+rVV10 single point of a slab in our DFT code, 3 runs (84 to 244 atoms): 58 to 509 s each on 16 vCPUs (Intel Xeon)."]}